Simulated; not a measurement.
{"formula": "Ti4Mn3Al", "space_group": "P4/mmm", "property": "orbital make-up of the electronic states", "method": {"name": "r²SCAN, with Löwdin's projections of the states", "program": "our DFT code", "known_error": "In our tests on 61 crystals, our DFT code and VASP agreed within 0.05 eV on a centre and 1 point on a share nine times in ten, but another choice of orbitals often changes a share by 10 to 60% of itself, and typically moves a centre by 0.1 eV, or by 0.3 for an early metal's d and 0.7 for a metal's p."}, "notes": ["Our DFT code projects the states on free atoms' orbitals, made orthogonal by Löwdin's method, and our own script averages over energy, so counts and shares are approximate.", "A shell's centre is the mean energy of the middle 80% of its filled states, over all its element's atoms, and its marks are the means around their 10% and 90% points. Its count includes its share of the bonds, so a formally empty shell has one too.", "Energies are from the Fermi level, and states are counted down to −12 eV, or −17 for Ti 3d and Al 3p. A shell may have gaps between its marks, so its centre is a mean and needn't be a level. Weight in a distant band can pull a mark far out, and the centre too.", "Densities of states are of both spins, and are converged to about 5%, except beside narrow peaks and in dips. Those at the Fermi level are averaged over about 0.1 eV, so beside a steep edge they take in its tail.", "The rest of the states lies in shells that aren't named, such as most elements' outer s, or in no orbital, as between the atoms. Most metals' empty p shells aren't projected on, so their neighbours' counts and shares take in part of that weight.", "The remaining notes are on the crystal's structure and ground state.", "r²SCAN can give a metal moments that are too large, or that the real one lacks, and can choose the wrong order."], "caution": "The crystal's structure or ground state is in some doubt; see the notes after the results.", "structure": {"cell": {"a": 3.043, "c": 12.296}, "sites": [["Ti", "2g", 0, 0, 0.1308], ["Ti", "2g", 0, 0, 0.359], ["Mn", "1c", 0.5, 0.5, 0], ["Mn", "2h", 0.5, 0.5, 0.25], ["Al", "1d", 0.5, 0.5, 0.5]], "relaxed_in": "r²SCAN", "starting_structure": "a guess, made by putting other elements into another crystal's structure, and relaxing or resizing it with learned potentials"}, "values": {"filled_shells": {"Ti 3d": {"electrons_per_atom": 3.0, "centre_eV": -1.8, "lower_mark_eV": -3.5, "upper_mark_eV": -0.5}, "Mn 3d": {"electrons_per_atom": 5.9, "centre_eV": -1.76, "lower_mark_eV": -3.1, "upper_mark_eV": -0.6}, "Al 3p": {"electrons_per_atom": 2.6, "centre_eV": -2.88, "lower_mark_eV": -6.2, "upper_mark_eV": -0.8}}, "states_at_the_fermi_level_per_eV_per_atom": 0.52, "mean_states_per_eV_per_atom_in_ranges_from_the_fermi_level": {"−1.5 to 0 eV": 1.26, "−0.3 to 0 eV": 0.72, "0 to 0.3 eV": 0.46, "0 to 1.5 eV": 0.84}, "shares_at_the_fermi_level_percent": {"Ti 3d": 46, "Mn 3d": 37, "Al 3p": 4, "the rest": 13}, "states_at_the_fermi_level_per_eV_per_atom_of_its_element": {"Ti 3d": 0.48, "Mn 3d": 0.51, "Al 3p": 0.15}}, "ground_state": {"method": "r²SCAN", "program": "our DFT code", "energy_above_hull_meV_per_atom": 24, "magnetic_order": "ferrimagnetic", "kind_of_order_is_decided_in_this_method": false}, "notes_on_the_results": {"notes": ["Within 1.5 eV of the Fermi level the density of states, per eV and atom and averaged over about 0.1 eV, is highest (1.84) at −1.15 eV. Within 1.5 eV of the Fermi level it is lowest (0.33) at +0.40 eV.", "The remaining notes are on the crystal's structure and ground state.", "The magnetic order is undecided, since the lowest states are too close to rank with confidence."]}, "run_times": {"this_property": ["Our DFT code, r²SCAN single point with density of states (8 atoms, 432 k-points, 2,904-point k-mesh for the density of states, spin-polarised): 40 s on 16 vCPUs (AMD EPYC)."]}}